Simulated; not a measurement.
{"material": "I-43d Y₂C₃(110) on P4₂/mnm SnO₂(100)", "family": "metals on semiconductors and insulators", "design": {"substrate": "SnO2", "film": "Y2C3", "fit": 1}, "method": "One abrupt interface between two stoichiometric slabs in vacuum, at 0 K, with the film strained to the substrate. Indices are on the axes of each space group's standard setting. Each crystal was relaxed beforehand in r²SCAN+rVV10 in VASP. The learned potential PET-MAD ranked its faces and endings, and with D3 chose the arrangement, and but for magnetic metals and some other magnets set the film's thinning and inner displacements and each slab's far face, which DFT holds as they are. r²SCAN+rVV10 in our DFT code (PAW, 480 eV, dipole correction) relaxed up to 6 Å on each side of the interface, and the same atoms of each slab alone, for up to three pairs of endings. The values are those of the pair with the highest work of separation less the cost of its two cuts, which is the potential's less what the bare slabs gain in DFT. Band edges are those of the unstrained bulk crystals in HSE06, plus any spin–orbit shift from r²SCAN in VASP, lined up by the atoms' potentials in each slab's middle, and followed to the interface along any field there.", "check_against_measurements": {"summary": "The barriers were compared with published measurements on 249 pairs, whatever face was measured and with a pair's two barriers related by its measured gap, and were 0.45 eV off for electrons and 0.53 for holes (root mean square), with the largest misses on wide gaps. Their differences between two substrates under one metal beat predicting none, though for electrons only narrowly without the gaps of over 5 eV, but those between two metals on one substrate didn't: they were 0.44 eV off against 0.38, though 70% of those measured at 0.2 eV or more had the right sign. The works were compared with those of 62 pairs, mostly from liquid drops on ceramics or glass and then raised by 28% (the median by which the solid metals' calculated surface energies exceed their liquids' measured surface tensions), and were 0.76 J/m² too high on average, most of all on nitrides, SiC and diamond, and their differences were worse than predicting none (1.04 against 0.54 J/m²). The dipole is unchecked. Where two metals' barriers were calculated to differ by 0.65 eV or more, the measured difference was typically a third of that, so a ranking of metals is the calculation's, and may not hold in real contacts. The 25 electron barriers that were calculated at 0.6 eV or less, with 1.5 eV or more for holes, were 0.5 eV too low on average. About a fifth of the library was added after this comparison: most of its magnets, ordered alloys and semimetals, every crystal of over 24 atoms, and those with Pr, Nd or a noble gas. Eleven electron barriers with those metals, seven of them Cr's, were then 0.77 eV off, or 0.43 without Cr on BN, which was 2.2 eV too low. Three more were stopped unfinished.", "properties": {"electron barrier": {"bar": "missed, with an error in a change of substrate of 0.63 eV, against a bar of 0.40 and 1.31 for predicting no change", "least_change_taken_as_resolved": "0.65 eV"}, "hole barrier": {"bar": "missed, with an error in a change of substrate of 0.80 eV, against a bar of 0.40 and 1.71 for predicting no change", "least_change_taken_as_resolved": "0.8 eV"}}, "failed": {"a barrier's change between two metals on one substrate": "an error of 0.44 eV, against a bar of 0.40 and 0.38 for predicting no change", "work of separation": "an error in a change of 1.04 J/m², against a bar of 0.45 and 0.54 for predicting no change"}}, "known_limit": "Against measurements of liquid metals on crystals with a gap, this method's works of separation did worse than predicting no change. They are those of ideal, clean faces, and can be many times the measured ones, above all on diamond, SiC and nitrides.", "warnings": ["Nothing tests how far the two crystals would react in time, or whether this interface could be grown. Other faces, endings or oxygen contents can give very different values."], "caution": "Some of these results are doubtful; see the notes after them.", "substrate": {"formula": "SnO2", "space_group": "P4_2/mnm", "lattice_lengths_A": [4.752, 4.752, 3.205], "face": "(100)", "cells_in_the_ending": 1, "outer_planes_before_relaxing": "O, Sn at 0.9 Å, O at 1.8 Å, O at 2.4 Å", "on_the_relaxed_bare_face": "each element's outermost atom lies at a depth of 0.0 Å for O and 1.0 Å for Sn", "hse06_gap_eV": 2.85, "r2scan_rvv10_gap_without_spin_orbit_coupling_eV": 1.75, "spin_orbit_coupling_included": true, "bare_ionisation_energy_eV": 9.28, "bare_electron_affinity_eV": 6.43}, "film": {"formula": "Y2C3", "space_group": "I-43d", "lattice_lengths_A": [8.221, 8.221, 8.221], "face": "(110)", "cells_in_the_ending": 1, "outer_planes_before_relaxing": "Y₂C, Y at 0.6 Å, C₃ at 1.4 Å, C at 1.7 Å", "on_the_relaxed_bare_face": "each element's outermost atom lies at a depth of 0.0 Å for Y and 0.4 Å for C", "note": "The lattice lengths are the unstrained crystal's, and the bare levels the strained film's.", "bare_work_function_eV": 2.94}, "fit": "2 cells of Y₂C₃(110) on 6 of SnO₂(100), with [001] along [01-2], in 91.4 Å² and 224 atoms; the film is strained by +0.1% and −4.5% in the plane and +2.7% along its normal", "values": {"electron_barrier_eV": -0.48, "hole_barrier_eV": 3.34, "work_of_separation_J_per_m2": 3.55, "shortest_distance_across_A": 2.09, "interface_dipole_eV": -3.0}, "standard_errors": {"electron_barrier_eV": 0.48, "hole_barrier_eV": 0.48, "interface_dipole_eV": 0.48}, "definitions": {"electron_barrier_eV": "The substrate's conduction edge less the Fermi level.", "hole_barrier_eV": "The Fermi level less the substrate's valence edge.", "work_of_separation_J_per_m2": "The energy to part the interface into two relaxed slabs, with the film still strained.", "shortest_distance_across_A": "The shortest distance between an atom of the substrate and one of the film.", "interface_dipole_eV": "How far joining raises the film's levels against the substrate's, from where a common vacuum level puts them.", "standard_errors": "Rough allowances for tied endings, a field in a slab, charge in r²SCAN's bands or a semimetal's gap on the k-mesh. They aren't statistical, and leave out the method's own error."}, "search": ["the learned potential PET-MAD, with D3's dispersion, relaxed 48 placings of 3 pairs of endings, and has a work of separation of 3.41 J/m² for this one", "SnO₂ ends, before relaxing and in one cell of its face, in O, Sn at 0.9 Å, O at 1.8 Å, O at 2.4 Å", "Y₂C₃ ends, before relaxing and in one cell of its face, in Y₂C, Y at 0.6 Å, C₃ at 1.4 Å, C at 1.7 Å"], "other_endings": ["in the same DFT with Y₂C₃ ending in YC, Y at 0.6 Å, C₃ at 1.4 Å, C at 1.7 Å (the cut goes through a plane of Y₂C₂, and leaves it partly filled, with YC), which ranks 1.32 J/m² behind: electron barrier −0.73 eV, hole barrier 3.58 eV, dipole −3.44 eV and work of separation 2.43 J/m², with a bare work function of 2.26 eV for Y₂C₃ and Y–O nearest across (its joined cell's furthest atom, of O, moved 2.71 Å; less sure, for charge in r²SCAN's own bands, a negative barrier, a rearranged joined cell, a rearranged bare slab, the start of a reaction or of mixing and a slab that may have changed form)"], "bonding": "shortest distance across 2.09 Å (Y–O, the film's atom first); contacts within 1.17 times their covalent radii and 0.7 Å of both atoms' shortest: Y–O 15.3 per nm² at 2.09–2.74 Å", "structure": {"cell_A": [[6.41, 4.752, 0.0], [-6.41, 9.504, 0.0], [0.0, 0.0, 44.8]], "symbols": "O Sn O O Sn O O Sn O O Sn O O Sn O O Sn O O Sn O O Sn O O Sn O O Sn O O Sn O O Sn O O Sn O O Sn O O Sn O O Sn O O Sn O O Sn O O Sn O O Sn O O Sn O O Sn O O Sn O O Sn O O Sn O O Sn O O Sn O O Sn O O Sn O O Sn O O Sn O O Sn O O Sn O O Sn O O Sn O O Sn O O Sn O O Sn O O Sn O O Sn O O Sn O O Sn O O Sn O O Sn O O Sn O O Sn O O Sn O O Sn O C Y C C C C Y C Y Y C Y C C C C Y C Y Y C Y C C C C Y C Y Y C Y C C C C Y C Y Y C Y C C C C Y C Y Y C Y C C C C Y C Y Y C Y C C C C Y C Y Y C Y C C C C Y C Y Y", "substrate_atoms": 144, "positions_from_the_learned_potential_A": [[-3.21, 6.48, 6.52], [-1.6, 7.07, 7.55], [-3.2, 8.18, 8.41], [-1.6, 5.72, 9.07], [-3.21, 4.76, 9.95], [-1.6, 8.57, 10.86], [-3.2, 6.2, 11.41], [-1.6, 7.13, 12.33], [-3.2, 8.05, 13.25], [-1.6, 5.68, 13.78], [-3.2, 4.75, 14.7], [-1.6, 8.58, 15.63], [-3.2, 6.2, 16.15], [-1.6, 7.13, 17.08], [-3.2, 8.05, 18.0], [-1.6, 5.68, 18.53], [-3.2, 4.75, 19.45], [-1.6, 8.6, 20.42], [-3.19, 6.19, 20.95], [-1.6, 7.14, 21.85], [-3.2, 8.04, 22.81], [-1.61, 5.75, 23.45], [3.2, 9.45, 24.45], [-0.35, 8.2, 25.64], [-3.21, 11.23, 6.52], [-1.6, 11.83, 7.55], [3.2, 3.43, 8.41], [-1.6, 10.48, 9.07], [-3.21, 9.51, 9.95], [4.81, 3.82, 10.86], [-3.2, 10.95, 11.41], [-1.6, 11.88, 12.33], [3.2, 3.3, 13.25], [-1.6, 10.43, 13.78], [-3.2, 9.5, 14.7], [4.81, 3.83, 15.63], [-3.2, 10.96, 16.15], [-1.6, 11.88, 17.08], [3.2, 3.3, 18.0], [-1.6, 10.43, 18.53], [-3.2, 9.5, 19.45], [4.79, 3.88, 20.45], [-3.17, 10.96, 20.94], [-1.59, 11.88, 21.83], [3.2, 3.26, 22.86], [-1.59, 10.49, 23.4], [-3.21, 9.48, 24.28], [4.03, 4.91, 25.91], [-0.0, 1.73, 6.52], [1.6, 2.32, 7.55], [0.0, 3.43, 8.41], [-4.81, 10.48, 9.07], [-0.0, 0.01, 9.95], [1.6, 3.82, 10.86], [0.0, 1.45, 11.41], [1.6, 2.38, 12.33], [0.0, 3.3, 13.25], [-4.81, 10.43, 13.78], [0.0, 0.0, 14.7], [1.6, 3.83, 15.63], [-0.0, 1.45, 16.15], [1.6, 2.38, 17.08], [0.0, 3.3, 18.0], [-4.81, 10.43, 18.53], [0.0, 0.0, 19.45], [1.61, 3.85, 20.44], [-0.01, 1.43, 20.94], [1.62, 2.33, 21.77], [0.0, 3.19, 22.77], [-4.76, 10.46, 23.29], [0.05, 0.04, 24.17], [1.49, 4.04, 25.28], [-0.0, 6.48, 6.52], [1.6, 7.07, 7.55], [0.0, 8.18, 8.41], [1.6, 5.72, 9.07], [-0.0, 4.76, 9.95], [1.6, 8.57, 10.86], [0.0, 6.2, 11.41], [1.6, 7.13, 12.33], [0.0, 8.05, 13.25], [1.6, 5.68, 13.78], [-0.0, 4.75, 14.7], [1.6, 8.58, 15.63], [0.0, 6.2, 16.15], [1.6, 7.13, 17.08], [0.0, 8.05, 18.0], [1.6, 5.68, 18.53], [-0.0, 4.75, 19.45], [1.61, 8.62, 20.42], [-0.0, 6.17, 21.01], [1.6, 7.21, 21.84], [0.0, 8.11, 22.79], [1.56, 5.86, 23.42], [0.0, 4.67, 24.03], [-0.05, 10.94, 25.88], [-0.0, 11.23, 6.52], [1.6, 11.83, 7.55], [0.0, 12.93, 8.41], [1.6, 10.48, 9.07], [-0.0, 9.51, 9.95], [-4.81, 8.57, 10.86], [0.0, 10.95, 11.41], [-4.81, 7.13, 12.33], [0.0, 12.8, 13.25], [1.6, 10.43, 13.78], [-0.0, 9.5, 14.7], [-4.81, 8.58, 15.63], [0.0, 10.96, 16.15], [-4.81, 7.13, 17.08], [0.0, 12.8, 18.0], [1.6, 10.43, 18.53], [-0.0, 9.5, 19.45], [-4.8, 8.62, 20.43], [-0.01, 10.94, 20.95], [-4.8, 7.13, 21.8], [-0.0, 12.82, 22.76], [1.63, 10.5, 23.34], [0.06, 9.6, 24.2], [-2.83, 11.61, 27.3], [3.2, 6.48, 6.52], [4.81, 7.07, 7.55], [3.2, 8.18, 8.41], [4.81, 5.72, 9.07], [3.2, 4.76, 9.95], [-1.6, 3.82, 10.86], [3.2, 6.2, 11.41], [4.81, 7.13, 12.33], [3.2, 8.05, 13.25], [4.81, 5.68, 13.78], [3.2, 4.75, 14.7], [-1.6, 3.83, 15.63], [3.2, 6.2, 16.15], [4.81, 7.13, 17.08], [3.2, 8.05, 18.0], [4.81, 5.68, 18.53], [3.2, 4.75, 19.45], [-1.61, 3.85, 20.43], [3.16, 6.18, 20.99], [4.77, 7.1, 21.79], [3.24, 8.05, 22.87], [4.76, 5.72, 23.36], [3.1, 4.79, 24.15], [-1.26, 4.1, 25.49], [-3.34, 11.53, 38.28], [1.58, 7.33, 38.23], [3.62, 3.08, 37.87], [1.55, 5.01, 37.43], [0.33, 11.85, 37.2], [-0.07, 8.35, 37.02], [-2.46, 7.57, 36.77], [-0.48, 8.71, 35.8], [-1.72, 11.03, 36.09], [1.59, 9.97, 36.03], [-3.84, 9.64, 36.13], [0.42, 6.35, 35.22], [-3.45, 9.27, 34.91], [3.42, 2.81, 34.25], [-2.35, 6.19, 34.85], [0.13, 11.13, 34.2], [-1.24, 8.78, 33.58], [0.44, 10.44, 33.09], [2.28, 8.43, 32.91], [2.28, 4.87, 33.04], [0.4, 6.87, 32.91], [-1.29, 12.27, 32.33], [-0.12, 7.38, 31.77], [-2.06, 9.84, 31.47], [-3.23, 9.2, 31.38], [2.89, 3.28, 31.16], [0.3, 9.94, 30.67], [2.49, 3.74, 29.95], [1.33, 6.39, 30.06], [-1.84, 7.57, 30.13], [-0.81, 12.08, 29.88], [-2.94, 11.01, 29.49], [-0.3, 11.56, 28.77], [0.13, 8.17, 28.75], [1.14, 8.91, 28.42], [-3.36, 8.23, 28.17], [1.67, 11.01, 27.39], [-2.53, 7.33, 27.64], [-0.56, 6.31, 27.01], [-1.36, 9.5, 27.14], [3.07, 9.15, 38.28], [-4.83, 9.7, 38.23], [-2.79, 5.46, 37.87], [-4.86, 7.39, 37.43], [0.33, 4.73, 37.2], [-0.07, 1.22, 37.02], [3.95, 5.2, 36.77], [-0.48, 1.58, 35.8], [-1.72, 3.9, 36.09], [1.59, 2.84, 36.03], [2.57, 7.27, 36.13], [0.42, 13.48, 35.22], [2.96, 6.89, 34.91], [-2.99, 5.19, 34.25], [4.06, 3.81, 34.85], [0.13, 4.0, 34.2], [5.17, 6.4, 33.58], [0.44, 3.31, 33.09], [-4.13, 10.81, 32.91], [-4.13, 7.24, 33.04], [-6.01, 9.25, 32.91], [-1.27, 5.16, 32.48], [-0.1, 0.26, 31.77], [4.22, 7.49, 31.29], [3.38, 6.52, 31.68], [-3.24, 5.73, 31.25], [0.32, 2.83, 30.64], [-4.09, 6.47, 30.55], [-5.12, 8.54, 29.91], [4.52, 5.12, 30.04], [-0.25, 4.92, 29.16], [-2.73, 4.24, 29.38], [-0.57, 3.96, 28.29], [-0.08, 0.38, 27.98], [0.47, 1.28, 28.71], [3.16, 6.95, 28.33], [1.94, 3.67, 27.54], [2.62, 5.89, 27.91], [-1.09, 12.81, 26.73], [-1.36, 2.24, 26.84]], "relaxed_positions_A": [[-3.21, 6.48, 6.52], [-1.6, 7.07, 7.55], [-3.2, 8.18, 8.41], [-1.6, 5.72, 9.07], [-3.21, 4.76, 9.95], [-1.6, 8.57, 10.86], [-3.2, 6.2, 11.41], [-1.6, 7.13, 12.33], [-3.2, 8.05, 13.25], [-1.6, 5.68, 13.78], [-3.2, 4.75, 14.7], [-1.6, 8.58, 15.63], [-3.2, 6.2, 16.15], [-1.6, 7.13, 17.08], [-3.2, 8.05, 18.0], [-1.6, 5.68, 18.53], [-3.2, 4.75, 19.45], [-1.6, 8.59, 20.42], [-3.2, 6.22, 20.9], [-1.61, 7.09, 21.89], [-3.21, 8.07, 22.78], [-1.72, 5.66, 23.36], [3.21, 9.36, 24.37], [-0.59, 8.34, 25.54], [-3.21, 11.23, 6.52], [-1.6, 11.83, 7.55], [3.2, 3.43, 8.41], [-1.6, 10.48, 9.07], [-3.21, 9.51, 9.95], [4.81, 3.82, 10.86], [-3.2, 10.95, 11.41], [-1.6, 11.88, 12.33], [3.2, 3.3, 13.25], [-1.6, 10.43, 13.78], [-3.2, 9.5, 14.7], [4.81, 3.83, 15.63], [-3.2, 10.96, 16.15], [-1.6, 11.88, 17.08], [3.2, 3.3, 18.0], [-1.6, 10.43, 18.53], [-3.2, 9.5, 19.45], [4.81, 3.82, 20.37], [-3.22, 10.95, 20.91], [-1.59, 11.84, 21.76], [3.25, 3.22, 22.76], [-1.59, 10.46, 23.34], [-3.23, 9.52, 24.22], [4.09, 4.79, 25.87], [-0.0, 1.73, 6.52], [1.6, 2.32, 7.55], [0.0, 3.43, 8.41], [-4.81, 10.48, 9.07], [-0.0, 0.01, 9.95], [1.6, 3.82, 10.86], [0.0, 1.45, 11.41], [1.6, 2.38, 12.33], [0.0, 3.3, 13.25], [-4.81, 10.43, 13.78], [0.0, 0.0, 14.7], [1.6, 3.83, 15.63], [0.0, 1.45, 16.15], [1.6, 2.38, 17.08], [0.0, 3.3, 18.0], [-4.81, 10.43, 18.53], [0.0, 0.0, 19.45], [1.61, 3.85, 20.39], [-0.02, 1.45, 20.94], [1.58, 2.4, 21.81], [0.02, 3.34, 22.79], [-4.79, 10.43, 23.24], [0.03, 0.01, 24.12], [1.74, 3.6, 25.12], [-0.0, 6.48, 6.52], [1.6, 7.07, 7.55], [0.0, 8.18, 8.41], [1.6, 5.72, 9.07], [-0.0, 4.76, 9.95], [1.6, 8.57, 10.86], [0.0, 6.2, 11.41], [1.6, 7.13, 12.33], [0.0, 8.05, 13.25], [1.6, 5.68, 13.78], [0.0, 4.75, 14.7], [1.6, 8.58, 15.63], [0.0, 6.2, 16.15], [1.6, 7.13, 17.08], [0.0, 8.05, 18.0], [1.6, 5.68, 18.53], [0.0, 4.75, 19.45], [1.6, 8.59, 20.38], [-0.01, 6.18, 20.96], [1.6, 7.13, 21.82], [0.01, 8.08, 22.78], [1.64, 5.75, 23.36], [-0.05, 4.74, 24.42], [-0.09, 10.96, 25.88], [-0.0, 11.23, 6.52], [1.6, 11.83, 7.55], [0.0, 12.93, 8.41], [1.6, 10.48, 9.07], [-0.0, 9.51, 9.95], [-4.81, 8.57, 10.86], [0.0, 10.95, 11.41], [-4.81, 7.13, 12.33], [0.0, 12.8, 13.25], [1.6, 10.43, 13.78], [0.0, 9.5, 14.7], [-4.81, 8.58, 15.63], [0.0, 10.96, 16.15], [-4.81, 7.13, 17.08], [0.0, 12.8, 18.0], [1.6, 10.43, 18.53], [0.0, 9.5, 19.45], [-4.81, 8.59, 20.38], [0.01, 10.93, 20.9], [-4.79, 7.13, 21.79], [-0.02, 12.79, 22.71], [1.61, 10.54, 23.32], [0.06, 9.63, 24.16], [-2.73, 11.65, 27.33], [3.2, 6.48, 6.52], [4.81, 7.07, 7.55], [3.2, 8.18, 8.41], [4.81, 5.72, 9.07], [3.2, 4.76, 9.95], [-1.6, 3.82, 10.86], [3.2, 6.2, 11.41], [4.81, 7.13, 12.33], [3.2, 8.05, 13.25], [4.81, 5.68, 13.78], [3.2, 4.75, 14.7], [-1.6, 3.83, 15.63], [3.2, 6.2, 16.15], [4.81, 7.13, 17.08], [3.2, 8.05, 18.0], [4.81, 5.68, 18.53], [3.2, 4.75, 19.45], [-1.6, 3.84, 20.39], [3.22, 6.2, 20.93], [4.8, 7.18, 21.87], [3.17, 8.07, 22.76], [4.78, 5.64, 23.29], [3.13, 4.7, 24.1], [-1.6, 3.34, 25.02], [-3.24, 11.7, 38.29], [1.67, 7.5, 38.24], [3.71, 3.26, 37.89], [1.65, 5.19, 37.44], [0.43, 12.03, 37.22], [0.03, 8.52, 37.03], [-2.37, 7.75, 36.78], [-0.39, 8.88, 35.81], [-1.62, 11.2, 36.11], [1.69, 10.15, 36.04], [-3.74, 9.82, 36.14], [0.51, 6.52, 35.24], [-3.35, 9.44, 34.92], [3.52, 2.98, 34.26], [-2.26, 6.36, 34.86], [0.23, 11.3, 34.21], [-1.14, 8.95, 33.59], [0.53, 10.61, 33.1], [2.38, 8.6, 32.92], [2.37, 5.04, 33.05], [0.5, 7.04, 32.92], [-1.17, 12.47, 32.43], [-0.05, 7.54, 31.78], [-1.9, 10.02, 31.39], [-3.05, 9.34, 31.47], [3.03, 3.41, 31.29], [0.43, 10.13, 30.66], [2.49, 4.22, 30.34], [1.36, 6.46, 30.06], [-1.79, 7.75, 30.1], [-0.75, 12.46, 29.64], [-2.83, 11.34, 29.58], [-0.05, 11.69, 28.79], [0.2, 8.54, 28.53], [1.46, 8.79, 28.84], [-3.4, 7.97, 28.11], [1.63, 10.76, 27.36], [-2.51, 7.17, 27.56], [-0.22, 6.65, 26.91], [-1.63, 9.59, 27.06], [3.17, 9.33, 38.29], [-4.74, 9.88, 38.24], [-2.7, 5.63, 37.89], [-4.76, 7.56, 37.44], [0.43, 4.9, 37.22], [0.03, 1.39, 37.03], [4.04, 5.37, 36.78], [-0.39, 1.75, 35.81], [-1.62, 4.08, 36.11], [1.69, 3.02, 36.04], [2.67, 7.44, 36.14], [0.51, 13.65, 35.24], [3.06, 7.07, 34.92], [-2.89, 5.36, 34.26], [4.15, 3.98, 34.86], [0.23, 4.18, 34.21], [5.27, 6.58, 33.59], [0.53, 3.49, 33.1], [-4.03, 10.98, 32.92], [-4.04, 7.42, 33.05], [-5.91, 9.42, 32.92], [-1.16, 5.34, 32.51], [0.04, 0.43, 31.77], [4.52, 7.6, 31.28], [3.49, 6.83, 31.66], [-3.16, 5.86, 31.22], [0.45, 3.0, 30.64], [-3.98, 6.69, 30.6], [-4.97, 8.72, 29.83], [4.63, 5.3, 30.07], [-0.15, 5.01, 28.87], [-2.63, 4.21, 29.42], [-0.54, 4.07, 28.03], [0.18, 0.6, 27.93], [0.72, 1.55, 28.6], [3.16, 6.91, 28.34], [2.0, 3.69, 27.25], [2.53, 6.0, 27.71], [-0.93, 12.87, 26.83], [-1.46, 2.16, 26.73]], "largest_force_eV_per_A": 0.193}, "notes_on_the_results": {"warnings": ["The Fermi level has reached r²SCAN's own conduction band, whose carriers hold it back, so the barriers are less sure. The edges are read just behind the relaxed atoms.", "A negative barrier's size isn't reliable, since the edges were corrected after the charge had settled, and the k-mesh misses the band's extremum. It means that there is little or no barrier, and that the other is about the gap.", "The joined cell has rearranged, moving an atom of O in SnO₂ by 4.3 Å and an atom of C in Y₂C₃ by 1.3 Å, and another search could end elsewhere.", "The crystals have begun to react or mix, and the values include that. These atoms have lost at least half of their shortest bonds to their own crystal, and are bonded to the other: 4 O of SnO₂ (from Sn to Y).", "In the joined cell, through much of the slab of Y₂C₃, some distances between neighbours have changed by about 0.4 Å beyond any strain, so it may no longer have the structure that is named."]}, "run_times": ["structure search with the learned potential PET-MAD and D3 (224 atoms): 1,038 s on 16 vCPUs (AMD EPYC).", "r²SCAN+rVV10 potentials and edges of a bulk crystal in our DFT code (6 atoms): 6 s on 16 vCPUs (Intel Xeon).", "HSE06 band edges of a bulk crystal in our DFT code (6 atoms): 5 s on 16 vCPUs (AMD EPYC).", "r²SCAN+rVV10 relaxation of a slab in our DFT code, 5 runs (80 to 224 atoms): 98 to 1,835 s each on 16 vCPUs (AMD EPYC, Intel Xeon).", "r²SCAN+rVV10 single point of a slab in our DFT code, 2 runs (224 atoms): 227 to 268 s each on 60 vCPUs (Intel Xeon).", "r²SCAN+rVV10 single point of a slab in our DFT code, 2 runs (80 to 144 atoms): 97 to 243 s each on 16 vCPUs (AMD EPYC).", "r²SCAN+rVV10 relaxation of a slab in our DFT code (80 atoms): 160 s on 16 vCPUs (AMD EPYC).", "r²SCAN+rVV10 single point of a slab in our DFT code (80 atoms): 239 s on 16 vCPUs (AMD EPYC)."]}